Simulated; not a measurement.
{"formula": "Tl2Ga2Te3", "space_group": "C2/m", "property": "Bader charges", "method": {"name": "r²SCAN+rVV10, with Bader's analysis of the density", "program": "our DFT code", "known_error": "In our tests on over 100 crystals, our DFT code's and VASP's mean charges of an element differed by 0.01 e in the median, and by about 0.3 e at most, in perchlorates, where our DFT code's match a calculation with all the electrons."}, "notes": ["A Bader charge is not an oxidation state: in a salt it's usually smaller, and in an alloy it also counts how the atoms share the space.", "Our own script averages the atoms' charges, and gives any maximum of the density on a bond between two like atoms of a non-metal or metalloid to those atoms.", "Electrons between the atoms, as in an electride, count as an atom's unless the density has a maximum there.", "The values leave out spin–orbit coupling."], "caution": "The crystal's structure or ground state is in some doubt; see the notes after the results.", "structure": {"cell": {"a": 7.645, "b": 13.028, "c": 9.454, "beta": 104.92}, "sites": [["Tl", "2a", 0, 0, 0], ["Tl", "2d", 0, 0.5, 0.5], ["Tl", "4g", 0, 0.3429, 0], ["Ga", "8j", 0.0431, 0.1698, 0.6329], ["Te", "4i", 0.2283, 0, 0.7346], ["Te", "8j", 0.2399, 0.1737, 0.2471]], "relaxed_in": "r²SCAN+rVV10", "starting_structure": "a guess, made by putting other elements into another crystal's structure, and relaxing or resizing it with learned potentials"}, "values": {"mean_charges_e": {"Tl": 0.47, "Ga": 0.51, "Te": -0.65}, "mean_basin_volumes_Å3": {"Tl": 32.3, "Ga": 19.8, "Te": 41.1}}, "ground_state": {"method": "r²SCAN+rVV10", "program": "our DFT code", "energy_above_hull_meV_per_atom": 15, "magnetic_order": "none"}, "notes_on_the_results": {"notes": ["The remaining notes are on the crystal's structure and ground state.", "The ground state's bands, in r²SCAN+rVV10, touch or overlap only slightly, and that functional can close a real gap."]}, "run_times": {"this_property": ["Our DFT code, r²SCAN+rVV10 single point with Bader charges (14 atoms, 192 k-points): 15 s on 16 vCPUs (AMD EPYC)."]}}